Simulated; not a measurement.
{"material": "amorphous Si₆₉Y₂₃La₈ oxide", "family": "silicate, aluminate and oxynitride glasses", "design": {"Al": 0, "Mg": 0, "Sr": 0, "La": 8, "Y": 23, "Sc": 0, "Ta": 0, "Ti": 0, "nitrogen": 0}, "nominal_atomic_percent": {"Si": 24.25, "Y": 8.08, "La": 2.81, "O": 64.85}, "method": "One small cell of this glass, which a learned potential quenched from the melt. r²SCAN in the DFT code relaxed the atoms without spin, in a cell whose volume the potential had set, and HSE06 was run on the result. A gap lies between a cell's highest filled and lowest empty levels at Γ, so tail and defect states count. The formation energy is from the elements' crystals and O₂ and N₂ molecules, with no correction. The quench is many orders of magnitude faster than any real melt's, and the glass has no hydrogen or pores, so a deposited film may be denser or lighter. This composition may crystallise or unmix when it is really melted.", "check_against_measurements": "None of these values has been checked against measurements.", "atoms_in_the_cell": {"La": 2, "O": 50, "Si": 19, "Y": 6}, "shows_crystalline_order": false, "formation_energy_ev_per_atom": -3.148, "r2scan_gap_ev": 4.864, "hse06_gap_ev": 5.935, "relaxation": {"converged": true, "steps": 14, "energy_change_ev": -0.165, "largest_force_left_ev_per_angstrom": 0.051}, "structure_from_the_learned_potential": {"cubic_cell_side_angstrom": 10.358, "positions_angstrom": {"La": [[3.49, 6.892, 7.991], [1.815, 2.909, 0.161]], "O": [[3.885, 2.32, 7.371], [0.547, 0.533, 3.482], [6.997, 0.825, 6.045], [8.474, 8.787, 8.013], [10.24, 7.798, 9.763], [5.664, 7.94, 6.874], [2.148, 3.17, 5.462], [6.68, 0.848, 9.351], [3.914, 3.119, 1.81], [5.764, 4.431, 3.668], [2.554, 8.07, 9.717], [8.341, 7.539, 2.869], [8.467, 5.048, 3.689], [6.136, 3.31, 8.426], [2.191, 8.897, 3.198], [2.508, 5.635, 3.564], [6.193, 6.96, 1.561], [9.442, 6.357, 7.643], [8.353, 2.245, 7.836], [2.337, 5.382, 0.94], [10.201, 1.959, 0.615], [9.971, 4.391, 5.899], [0.986, 9.661, 0.927], [6.231, 8.949, 10.034], [6.461, 9.444, 2.137], [1.533, 6.208, 6.579], [2.656, 8.75, 6.662], [0.995, 3.778, 2.42], [4.373, 4.786, 7.064], [7.825, 6.868, 9.714], [7.864, 0.645, 1.177], [7.835, 2.974, 0.096], [2.684, 0.932, 1.986], [1.869, 0.924, 6.572], [8.587, 2.415, 2.773], [7.532, 3.23, 5.324], [4.141, 6.654, 5.267], [5.122, 0.888, 0.968], [10.0, 6.822, 4.958], [0.354, 9.433, 5.804], [6.763, 5.85, 5.572], [0.193, 6.269, 2.487], [3.919, 3.97, 9.576], [0.986, 9.804, 8.538], [8.553, 9.809, 4.186], [9.495, 1.47, 5.523], [5.175, 6.451, 9.707], [4.942, 1.365, 3.569], [1.513, 3.007, 8.215], [6.095, 7.966, 4.173]], "Si": [[5.687, 7.1, 5.494], [1.154, 8.817, 9.875], [7.106, 4.623, 4.538], [1.592, 10.12, 2.378], [6.39, 7.309, 10.281], [2.269, 2.432, 6.933], [10.317, 5.867, 6.366], [9.919, 0.016, 4.728], [6.447, 0.003, 0.59], [1.484, 9.8, 6.99], [8.725, 2.062, 1.181], [4.563, 3.602, 8.147], [1.512, 5.309, 2.315], [8.08, 2.002, 6.265], [9.312, 6.446, 3.511], [9.022, 7.481, 8.745], [4.208, 1.566, 2.165], [7.26, 2.372, 9.066], [6.796, 7.984, 2.731]], "Y": [[2.096, 7.557, 4.805], [10.354, 3.161, 4.218], [3.858, 4.427, 4.89], [6.683, 9.683, 7.64], [7.048, 0.875, 3.599], [4.481, 5.075, 1.06]]}}, "structure_relaxed_by_dft": {"cubic_cell_side_angstrom": 10.358, "positions_angstrom": {"La": [[3.445, 6.795, 8.043], [1.718, 2.959, 0.07]], "O": [[3.827, 2.323, 7.535], [0.497, 0.527, 3.538], [6.979, 0.887, 6.093], [8.549, 8.733, 7.965], [10.295, 7.752, 9.737], [5.704, 7.971, 6.873], [2.19, 3.126, 5.489], [6.754, 0.85, 9.372], [3.964, 3.052, 1.462], [5.752, 4.453, 3.666], [2.575, 8.069, 9.726], [8.375, 7.596, 2.88], [8.429, 5.1, 3.651], [5.986, 3.328, 8.74], [2.19, 8.937, 3.226], [2.537, 5.676, 3.536], [6.265, 6.951, 1.547], [9.522, 6.295, 7.627], [8.254, 2.409, 7.855], [2.305, 5.42, 0.926], [10.183, 1.906, 0.679], [9.983, 4.344, 5.816], [0.974, 9.623, 0.962], [6.355, 8.92, 10.022], [6.437, 9.438, 2.156], [1.581, 6.091, 6.525], [2.612, 8.67, 6.746], [1.012, 3.804, 2.437], [4.538, 4.724, 6.949], [7.889, 6.814, 9.682], [7.774, 0.703, 1.267], [7.863, 2.999, 0.154], [2.611, 0.984, 1.998], [1.951, 0.863, 6.563], [8.597, 2.421, 2.825], [7.496, 3.256, 5.306], [4.151, 6.664, 5.31], [4.999, 0.702, 0.846], [10.039, 6.802, 4.951], [0.348, 9.429, 5.856], [6.788, 5.873, 5.579], [0.198, 6.292, 2.475], [3.672, 4.321, 9.367], [1.0, 9.834, 8.59], [8.511, 9.803, 4.278], [9.473, 1.476, 5.591], [5.244, 6.463, 9.689], [4.954, 1.453, 3.391], [1.378, 2.945, 8.167], [6.075, 7.929, 4.155]], "Si": [[5.699, 7.104, 5.518], [1.173, 8.807, 9.898], [7.1, 4.661, 4.521], [1.565, 10.136, 2.403], [6.473, 7.284, 10.275], [2.257, 2.392, 6.961], [0.002, 5.797, 6.326], [9.878, 10.358, 4.801], [6.439, 10.333, 0.59], [1.488, 9.779, 7.044], [8.722, 2.065, 1.238], [4.517, 3.665, 8.152], [1.512, 5.333, 2.321], [8.054, 2.074, 6.289], [9.321, 6.46, 3.506], [9.083, 7.424, 8.715], [4.176, 1.535, 2.005], [7.232, 2.413, 9.141], [6.815, 7.983, 2.733]], "Y": [[2.112, 7.574, 4.833], [0.125, 3.036, 4.217], [3.852, 4.453, 4.878], [6.764, 9.671, 7.649], [7.039, 0.906, 3.609], [4.446, 5.096, 0.953]]}}, "run_times": ["a learned potential's quench at 7 K/ps in LAMMPS, 4 melts to a run, 4 runs (401 atoms): 4,152 to 4,268 s each on 4 vCPUs (AMD EPYC).", "a learned potential's quench of 6 small cells in LAMMPS (77 atoms): 247 s on 4 vCPUs (AMD EPYC).", "r²SCAN relaxation, 6 runs (77 to 82 atoms): 36 to 74 s each on 16 vCPUs (AMD EPYC, Intel Xeon).", "r²SCAN single point, 6 runs (77 to 82 atoms): 6 to 11 s each on 16 vCPUs (AMD EPYC, Intel Xeon).", "HSE06 single point, 6 runs (77 to 82 atoms): 11 to 22 s each on 16 vCPUs (AMD EPYC, Intel Xeon)."]}